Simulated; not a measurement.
{"formula": "GdTc4Ge2", "space_group": "Cmmm", "property": "Bader charges", "method": {"name": "r²SCAN, with Bader's analysis of the density", "program": "our DFT code", "known_error": "In our tests on over 100 crystals, our DFT code's and VASP's mean charges of an element differed by 0.01 e in the median, and by about 0.3 e at most, in perchlorates, where our DFT code's match a calculation with all the electrons."}, "notes": ["A Bader charge is not an oxidation state: in a salt it's usually smaller, and in an alloy it also counts how the atoms share the space.", "Our own script averages the atoms' charges, and gives any maximum of the density on a bond between two like atoms of a non-metal or metalloid to those atoms.", "Electrons between the atoms, as in an electride, count as an atom's unless the density has a maximum there.", "The remaining notes are on the crystal's structure and ground state.", "r²SCAN can choose the wrong magnetic order in a metal."], "caution": "The crystal's structure or ground state is in some doubt; see the notes after the results.", "structure": {"cell": {"a": 4.129, "b": 14.201, "c": 4.101}, "sites": [["Gd", "2a", 0, 0, 0], ["Tc", "4i", 0, 0.301, 0], ["Tc", "4j", 0, 0.1958, 0.5], ["Ge", "4j", 0, 0.412, 0.5]], "relaxed_in": "r²SCAN", "starting_structure": "a guess, made by putting other elements into another crystal's structure, and relaxing or resizing it with learned potentials"}, "values": {"mean_charges_e": {"Gd": 1.62, "Tc": -0.05, "Ge": -0.71}, "mean_basin_volumes_Å3": {"Gd": 17.9, "Tc": 15.9, "Ge": 19.4}}, "ground_state": {"method": "r²SCAN", "program": "our DFT code", "energy_above_hull_meV_per_atom": 0, "magnetic_order": "antiferromagnetic", "kind_of_order_is_decided_in_this_method": false}, "notes_on_the_results": {"notes": ["The remaining notes are on the crystal's structure and ground state.", "The magnetic order is undecided, since the lowest states are too close to rank with confidence."]}, "run_times": {"this_property": ["Our DFT code, r²SCAN single point with Bader charges (14 atoms, 384 k-points, spin-polarised): 41 s on 16 vCPUs (Intel Xeon)."]}}